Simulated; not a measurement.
{"formula": "Ag9GaS6", "space_group": "P1", "property": "Seebeck coefficient against doping and temperature", "of": {"carriers": "electrons"}, "method": {"name": "Boltzmann equation at a constant relaxation time, on HSE06's bands with spin–orbit coupling, as our own script fitted them to its levels and r²SCAN's", "program": "The DFT code and BoltzTraP2 26.3.1", "known_error": "In our tests on 16 doped crystals with gaps under 1 eV in r²SCAN, it missed 66 measured coefficients by 20 μV/K in the median, and nine in ten by under 70."}, "notes": ["BoltzTraP2 interpolated the bands from 395 k-points that symmetry leaves distinct, and misses further points near the edges by about 2 meV.", "Each mass is that of one parabolic band with as many electrons and the same conductivity or Seebeck coefficient. Those are of the electrons alone, and count the undoped crystal's own among them.", "The values without an axis are for grains of all orientations side by side. In so low a symmetry the axes are the conductivity's principal ones, which are found anew at each doping and temperature.", "While one sign of carrier conducts, the coefficient depends on how the relaxation time changes with energy, and not on its length. The second set of values has scattering in proportion to the density of states, which in doped crystals missed measurements by more, nearly always falling short, and sometimes had the wrong sign.", "The highest power factor is sought among the dopings of 10¹⁷ to 10²¹ per cm³ that give the coefficient the carriers' own sign, and leave the Fermi level within 0.5 eV of the gap.", "Doping only moves the Fermi level in the static crystal's bands, which is crude at 10²¹ per cm³. Phonon drag and polarons are left out, and whether the crystal can be so doped or so heated isn't calculated.", "The remaining notes are on the crystal's structure and ground state.", "r²SCAN puts Cu's and Ag's filled d levels too high, so such a compound's gap is typically 0.6 to 1.1 eV too narrow, and can close."], "caution": "Some of these results are doubtful; see the notes after them.", "values": {"net_doping_per_cm3": [1e+18, 1e+19, 1e+20, 1e+21], "seebeck_coefficient_microvolt_per_K": {"300 K": [-255, -96, -27, null], "600 K": [-347, -166, -53, null], "900 K": [-395, -216, -79, null]}, "seebeck_coefficient_with_scattering_by_density_of_states_microvolt_per_K": {"300 K": [-202, -59, -7, null], "600 K": [-289, -113, -16, null], "900 K": [-338, -155, -28, null]}, "seebeck_coefficient_by_axis_microvolt_per_K": {"best conducting": {"300 K": [-255, -96, -27, null], "600 K": [-347, -166, -53, null], "900 K": [-396, -216, -79, null]}, "second": {"300 K": [-254, -96, -26, null], "600 K": [-346, -165, -53, null], "900 K": [-394, -215, -78, null]}, "third": {"300 K": [-256, -97, -27, null], "600 K": [-349, -168, -55, null], "900 K": [-397, -218, -81, null]}}, "conductivity_over_relaxation_time_1e18_per_ohm_m_s": {"300 K": [0.17, 1.6, 11, null], "600 K": [0.16, 1.5, 11, null], "900 K": [0.15, 1.4, 11, null]}, "conductivity_over_relaxation_time_by_axis_1e18_per_ohm_m_s": {"best conducting": {"300 K": [0.2, 1.8, 13, null], "600 K": [0.18, 1.7, 12, null], "900 K": [0.17, 1.6, 12, null]}, "second": {"300 K": [0.17, 1.6, 11, null], "600 K": [0.16, 1.5, 11, null], "900 K": [0.15, 1.4, 10, null]}, "third": {"300 K": [0.15, 1.4, 10, null], "600 K": [0.14, 1.3, 9.9, null], "900 K": [0.13, 1.2, 9.6, null]}}, "undoped_seebeck_coefficient_microvolt_per_K": {"600 K": -593, "900 K": -416}, "undoped_seebeck_coefficient_with_scattering_by_density_of_states_microvolt_per_K": {"600 K": -721, "900 K": -467}, "undoped_seebeck_coefficient_by_axis_microvolt_per_K": {"best conducting": {"600 K": -611, "900 K": -432}, "second": {"600 K": -581, "900 K": -406}, "third": {"600 K": -585, "900 K": -405}}, "undoped_conductivity_over_relaxation_time_1e18_per_ohm_m_s": {"600 K": 0.0011, "900 K": 0.035}, "undoped_conductivity_over_relaxation_time_by_axis_1e18_per_ohm_m_s": {"best conducting": {"600 K": 0.0012, "900 K": 0.04}, "second": {"600 K": 0.0011, "900 K": 0.035}, "third": {"600 K": 0.00094, "900 K": 0.031}}, "undoped_carriers_of_each_sign_per_cm3": {"600 K": 6100000000000000.0, "900 K": 2.2e+17}, "fermi_level_above_the_conduction_band_bottom_eV": {"300 K": [0.0, 0.1, 0.39, null], "600 K": [-0.08, 0.07, 0.39, null], "900 K": [-0.17, 0.03, 0.37, null]}, "conductivity_mass_in_electron_masses": {"300 K": [0.16, 0.18, 0.25, null], "600 K": [0.18, 0.19, 0.26, null], "900 K": [0.2, 0.2, 0.27, null]}, "seebeck_mass_in_electron_masses": {"300 K": [0.15, 0.16, 0.19, null], "600 K": [0.16, 0.16, 0.19, null], "900 K": [0.17, 0.17, 0.2, null]}, "highest_power_factor_over_relaxation_time_1e10_W_per_m_K2_s": {"300 K": 1.5, "600 K": 4.2, "900 K": 7.5}, "doping_at_that_power_factor_per_cm3": {"300 K": 5e+18, "600 K": 2e+19, "900 K": 3e+19}, "seebeck_coefficient_at_that_power_factor_microvolt_per_K": {"300 K": -134, "600 K": -136, "900 K": -137}, "gap_of_these_bands_eV": 0.89}, "structure": {"cell": {"a": 7.569, "b": 7.614, "c": 7.651, "alpha": 89.96, "beta": 60.43, "gamma": 60.32}, "sites": [["Ag", "1a", 0, 0, 0], ["Ag", "1a", 0.0283, 0.1967, 0.6112], ["Ag", "1a", 0.2842, 0.7417, 0.5503], ["Ag", "1a", 0.3285, 0.9634, 0.1316], ["Ag", "1a", 0.4809, 0.5061, 0.0033], ["Ag", "1a", 0.5205, 0.9855, 0.5415], ["Ag", "1a", 0.6091, 0.344, 0.5738], ["Ag", "1a", 0.6783, 0.0521, 0.8531], ["Ag", "1a", 0.9305, 0.6208, 0.5372], ["Ga", "1a", 0.9487, 0.5071, 0.0472], ["S", "1a", 0.1801, 0.3894, 0.6857], ["S", "1a", 0.2066, 0.3651, 0.154], ["S", "1a", 0.4657, 0.7339, 0.7658], ["S", "1a", 0.6931, 0.3978, 0.1918], ["S", "1a", 0.7125, 0.8688, 0.1458], ["S", "1a", 0.9751, 0.9537, 0.4579]], "relaxed_in": "r²SCAN", "starting_structure": "a guess, made by putting other elements into another crystal's structure, and relaxing or resizing it with learned potentials"}, "ground_state": {"method": "r²SCAN", "program": "dft", "energy_above_hull_meV_per_atom": 0, "magnetic_order": "none"}, "notes_on_the_results": {"notes": ["The bands are r²SCAN's, corrected by a fit to HSE06's own levels at 44 k-points. Near the edges the fit misses a point that is left out of it by about 5 meV, on average.", "The bands have a gap of 0.89 eV, against a gap of 0.36 eV in r²SCAN with spin–orbit coupling.", "Within 0.3 eV of their bottom, the conduction bands have minima at Γ (one valley).", "The undoped values hang on the gap, and the coefficient above all on the assumption that electrons and holes have the same relaxation time. At 600 K they hold only for a perfect crystal, since a real one's defects can outnumber so few carriers. At 600 K the coefficient can be tens of μV/K off, since the sums count no state over 18 kT from the Fermi level. At 300 K the gap is too wide for the sums to give them.", "A null Seebeck coefficient at one doping is where the Fermi level would lie over 0.5 eV beyond the gap, which wasn't calculated."]}, "run_times": {"this_property": ["r²SCAN+SOC single point with band energies, 9 runs (16 atoms, 4×4×4 k-mesh): from 85 s (bands at 14 k-points) to 8.4 min (bands at 68 k-points) on 16 vCPUs (Intel Xeon), summing to 24 min.", "Gaussian-process model of a hybrid's correction to the bands, 3 runs: 3 to 4 s each on 4 vCPUs (AMD EPYC), summing to 10 s.", "HSE06+SOC single point with band energies, 5 runs (16 atoms, 3×3×3 k-mesh, bands at 6 k-points, light settings): 2.7 to 4.9 min each on 32 vCPUs (Intel Xeon), summing to 20 min.", "BoltzTraP2, band interpolation and Boltzmann transport (16 atoms, 16 bands, 395 irreducible k-points): 26 s on 4 vCPUs (AMD EPYC).", "BoltzTraP2, band interpolation and search for valleys (16 atoms, 16 bands, 395 irreducible k-points): 22 s on 4 vCPUs (AMD EPYC).", "Together these used 17 vCPU-hours."]}}